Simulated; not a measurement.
{"formula": "RaAt2", "space_group": "Fm-3m", "property": "Bader charges", "method": {"name": "r²SCAN+rVV10, with Bader's analysis of the density", "program": "our DFT code", "known_error": "In our tests on over 100 crystals, our DFT code's and VASP's mean charges of an element differed by 0.01 e in the median, and by about 0.3 e at most, in perchlorates, where our DFT code's match a calculation with all the electrons."}, "notes": ["A Bader charge is not an oxidation state: in a salt it's usually smaller, and in an alloy it also counts how the atoms share the space.", "Our own script averages the atoms' charges, and gives any maximum of the density on a bond between two like atoms of a non-metal or metalloid to those atoms.", "The values leave out spin–orbit coupling.", "The remaining notes are on the crystal's structure and ground state.", "Nearly all the compounds of At and Ra from which the hull is built are copies of like elements' compounds, so a missing competing phase is likelier than usual.", "Spin–orbit coupling, left out unless a result names it, is strong in At. In our r²SCAN tests it raised four astatides' formation energies by 0.2 eV per At atom, lowered KAtF₄'s by as much, and narrowed the astatides' gaps by up to 0.9 eV.", "The gap in r²SCAN+rVV10 is typically 20 to 30% too narrow, by our tests.", "With spin–orbit coupling a gap in r²SCAN+rVV10 is usually too narrow, so it needn't be nearer the real one than the gap without."], "caution": "The crystal's structure or ground state is in some doubt; see the notes after the results.", "structure": {"cell": {"a": 8.629}, "sites": [["Ra", "4a", 0, 0, 0], ["At", "8c", 0.25, 0.25, 0.25]], "relaxed_in": "r²SCAN+rVV10", "starting_structure": "a guess, made by putting other elements into another crystal's structure, with its cell estimated from like compounds, by learned potentials and a fit to DFT's volumes"}, "values": {"mean_charges_e": {"Ra": 1.52, "At": -0.76}, "mean_basin_volumes_Å3": {"Ra": 34.7, "At": 58.4}}, "ground_state": {"method": "r²SCAN+rVV10", "program": "our DFT code", "energy_above_hull_meV_per_atom": 39, "magnetic_order": "none"}, "notes_on_the_results": {"notes": ["The basins leave out 6% of the cell, where the density is under 0.001 electrons per bohr³.", "The remaining notes are on the crystal's structure and ground state.", "The crystal lies 39 meV per atom above another structure of this formula, one built by analogy with a form of BaI₂, in space group Pnma."]}, "run_times": {"this_property": ["Our DFT code, r²SCAN+rVV10 single point with Bader charges (3 atoms, 6×6×6 k-mesh): 21 s on 4 vCPUs (Intel Xeon)."]}}